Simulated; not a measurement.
{"formula": "Gd6NiCl10", "space_group": "P-1", "property": "orbital make-up of the electronic states", "method": {"name": "r²SCAN+rVV10, with Löwdin's projections of the states", "program": "our DFT code", "known_error": "In our tests on 61 crystals, our DFT code and VASP agreed within 0.05 eV on a centre and 1 point on a share nine times in ten, but another choice of orbitals often changes a share by 10 to 60% of itself, and typically moves a centre by 0.1 eV, or by 0.3 for an early metal's d and 0.7 for a metal's p."}, "notes": ["Our DFT code projects the states on free atoms' orbitals, made orthogonal by Löwdin's method, and our own script averages over energy, so counts and shares are approximate.", "A shell's centre is the mean energy of the middle 80% of its filled states, over all its element's atoms, and its marks are the means around their 10% and 90% points. Its count includes its share of the bonds, so a formally empty shell has one too.", "r²SCAN puts Gd's filled 4f states about 3 eV too high, and its empty ones too low.", "Energies are from the valence-band top, and states are counted down to −12 eV, or −17 for Gd 5d and Cl 3p. A shell may have gaps between its marks, so its centre is a mean and needn't be a level. Weight in a distant band can pull a mark far out, and the centre too.", "The shares of the highest filled and the lowest empty state are means over any states that are degenerate with them. Those within 0.3 eV can differ, since a flatter band nearby can outweigh that state.", "The rest of the states lies in shells that aren't named, such as most elements' outer s, or in no orbital, as between the atoms. Most metals' empty p shells aren't projected on, so their neighbours' counts and shares take in part of that weight.", "The d shell of Gd is wide enough to take in part of the neighbours' states, so its weight in the filled states can be too high.", "These states are calculated without spin–orbit coupling, which would split Gd 4f.", "The remaining notes are on the crystal's structure and ground state.", "r²SCAN+rVV10 can choose the wrong magnetic order, or give one to a crystal that really has none."], "caution": "The crystal's structure or ground state is in some doubt; see the notes after the results.", "structure": {"cell": {"a": 7.04, "b": 8.78, "c": 8.751, "alpha": 110.89, "beta": 97.14, "gamma": 107.52}, "sites": [["Gd", "2i", 0.0158, 0.6828, 0.8878], ["Gd", "2i", 0.1325, 0.0458, 0.7484], ["Gd", "2i", 0.3782, 0.1525, 0.1992], ["Ni", "1a", 0, 0, 0], ["Cl", "2i", 0.0949, 0.3699, 0.834], ["Cl", "2i", 0.1922, 0.7276, 0.6318], ["Cl", "2i", 0.2603, 0.0751, 0.4598], ["Cl", "2i", 0.3844, 0.4802, 0.2842], ["Cl", "2i", 0.4445, 0.8248, 0.0764]], "relaxed_in": "r²SCAN+rVV10", "starting_structure": "a guess, made by putting other elements into another crystal's structure, and relaxing or resizing it with learned potentials"}, "values": {"filled_shells": {"Gd 5d": {"electrons_per_atom": 1.8, "centre_eV": -3.04, "lower_mark_eV": -6.5, "upper_mark_eV": -0.2}, "Gd 4f": {"electrons_per_atom": 7.1, "centre_eV": -5.92, "lower_mark_eV": -6.2, "upper_mark_eV": -5.6}, "Ni 3d": {"electrons_per_atom": 8.6, "centre_eV": -2.46, "lower_mark_eV": -2.6, "upper_mark_eV": -2.4}, "Cl 3p": {"electrons_per_atom": 5.4, "centre_eV": -5.67, "lower_mark_eV": -6.7, "upper_mark_eV": -4.7}}, "shares_within_0.3_eV_of_the_valence_band_top_percent": {"Gd 5d": 70, "Cl 3p": 7, "Gd 4f": 5, "Ni 3d": 1, "the rest": 18}, "shares_within_0.3_eV_of_the_conduction_band_bottom_percent": {"Gd 5d": 61, "Gd 4f": 19, "Ni 3d": 10, "Cl 3p": 4, "the rest": 6}, "shares_of_the_highest_filled_state_percent": {"Gd 5d": 64, "Cl 3p": 9, "Gd 4f": 7, "Ni 3d": 2, "the rest": 19}, "shares_of_the_lowest_empty_state_percent": {"Gd 5d": 71, "Ni 3d": 15, "Gd 4f": 5, "Cl 3p": 3, "the rest": 6}}, "ground_state": {"method": "r²SCAN+rVV10", "program": "our DFT code", "energy_above_hull_meV_per_atom": 5, "magnetic_order": "antiferromagnetic"}, "notes_on_the_results": {"notes": ["The remaining notes are on the crystal's structure and ground state.", "At its size, the gap in r²SCAN+rVV10 is typically 20 to 40% too narrow, by our tests, and can be under half the real one."]}, "run_times": {"this_property": ["Our DFT code, r²SCAN+rVV10 single point with density of states (17 atoms, 80 k-points, 504-point k-mesh for the density of states, spin-polarised): 9.5 min on 16 vCPUs (AMD EPYC)."]}}